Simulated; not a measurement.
{"material": "Fm-3m CrN(100) on I4/mmm Ba₃In₂O₆(001)", "family": "junctions of semiconductors and insulators", "design": {"substrate": "Ba3In2O6", "film": "CrN", "fit": 1}, "method": "One abrupt interface between two stoichiometric slabs in vacuum, at 0 K, with the film strained to the substrate. Indices are on the axes of each space group's standard setting. Each crystal was relaxed beforehand in r²SCAN+rVV10 in VASP. The learned potential PET-MAD ranked its faces and endings, and with D3 chose the arrangement, and but for magnetic metals and some other magnets set the film's thinning and inner displacements and each slab's far face, which DFT holds as they are. r²SCAN+rVV10 in our DFT code (PAW, 480 eV, dipole correction) relaxed up to 6 Å on each side of the interface, and the same atoms of each slab alone, for up to three pairs of endings. The values are those of the pair with the highest work of separation less the cost of its two cuts, which is the potential's less what the bare slabs gain in DFT. Band edges are those of the unstrained bulk crystals in HSE06, plus any spin–orbit shift from r²SCAN in VASP, lined up by the atoms' potentials in each slab's middle, and followed to the interface along any field there.", "check_against_measurements": {"summary": "The valence offsets were compared with published measurements on 103 pairs, whatever face was measured, and the conduction offsets on 40, many of them derived from measured gaps. They were 0.91 and 0.93 eV off (root mean square). Half of the valence offsets were within 0.38 eV, but 19 missed by over 1 eV, and the worst by 3.9 eV. Sorted afterwards, those with a face that is said to be made neutral by a partly filled plane, or with a warning of a field, did no better than predicting no change, and those with a gap of over 6 eV were about 1.2 eV off. The work and the dipole are unchecked. About a fifth of the library was added after this comparison: most of its magnets, ordered alloys and semimetals, every crystal of over 24 atoms, and those with Pr, Nd or a noble gas.", "properties": {"valence offset": {"bar": "missed, with a mean error in a change of 0.92 eV, against a bar of 0.35 and 1.76 for predicting no change", "least_change_taken_as_resolved": "0.95 eV"}, "conduction offset": {"bar": "missed, with a mean error in a change of 0.70 eV, against a bar of 0.35 and 1.42 for predicting no change", "least_change_taken_as_resolved": "0.95 eV"}}}, "known_limit": "Our DFT code often warns that a k-mesh, which is shifted off Γ, lacks the crystal's symmetry. For 107 bulk crystals with that warning, the HSE06 gaps were within 0.1 eV of VASP's. Its effect on the slabs is untested.", "warnings": ["Real CrN has another antiferromagnetic order than this one.", "HSE06 can miss a magnet's gap by over 1 eV. It makes those of iron(III)'s and chromium(III)'s oxides too wide, and those of manganese(II)'s compounds too narrow.", "Nothing tests how far the two crystals would react in time, or whether this interface could be grown. Other faces, endings or oxygen contents can give very different values."], "caution": "Some of these results are doubtful; see the notes after them.", "substrate": {"formula": "Ba3In2O6", "space_group": "I4/mmm", "lattice_lengths_A": [4.193, 4.193, 21.545], "face": "(001)", "cells_in_the_ending": 1, "outer_planes_before_relaxing": "O, Ba at 0.3 Å, In at 2.1 Å, O₂ at 2.5 Å", "on_the_relaxed_bare_face": "each element's outermost atom lies at a depth of 0.0 Å for O, 0.3 Å for Ba and 2.0 Å for In", "hse06_gap_eV": 2.12, "r2scan_rvv10_gap_without_spin_orbit_coupling_eV": 1.33, "spin_orbit_coupling_included": true, "bare_ionisation_energy_eV": 5.01, "bare_electron_affinity_eV": 2.89}, "film": {"formula": "CrN", "space_group": "Fm-3m", "lattice_lengths_A": [4.15, 4.15, 4.15], "face": "(100)", "cells_in_the_ending": 1, "outer_planes_before_relaxing": "Cr₂N₂, Cr₂N₂ at 2.1 Å", "on_the_relaxed_bare_face": "each element's outermost atom lies at a depth of 0.0 Å for N and 0.1 Å for Cr", "space_group_note": "The group is that without the spins. The cell was relaxed in a magnetic order of lower symmetry.", "note": "The lattice lengths are the unstrained crystal's, and the bare levels the strained film's.", "hse06_gap_eV": 1.62, "r2scan_rvv10_gap_without_spin_orbit_coupling_eV": 0.29, "spin_orbit_coupling_included": false, "bare_ionisation_energy_eV": 4.98, "bare_electron_affinity_eV": 3.36}, "fit": "2 cells of CrN(100) on 2 of Ba₃In₂O₆(001), with [011] along [1-10], in 35.2 Å² and 154 atoms; the film is strained by +2.8% and −0.7% in the plane and −1.2% along its normal", "values": {"valence_offset_eV": 1.2, "conduction_offset_eV": 0.7, "work_of_separation_J_per_m2": 1.28, "shortest_distance_across_A": 2.01, "interface_dipole_eV": 1.17, "alignment": "staggered (type II), with the lower conduction edge in Ba₃In₂O₆ and the higher valence edge in CrN"}, "standard_errors": {"valence_offset_eV": 0.2, "conduction_offset_eV": 0.2, "interface_dipole_eV": 0.2}, "definitions": {"valence_offset_eV": "The film's valence edge less the substrate's.", "conduction_offset_eV": "The film's conduction edge less the substrate's.", "work_of_separation_J_per_m2": "The energy to part the interface into two relaxed slabs, with the film still strained.", "shortest_distance_across_A": "The shortest distance between an atom of the substrate and one of the film.", "interface_dipole_eV": "How far joining raises the film's levels against the substrate's, from where a common vacuum level puts them.", "standard_errors": "Rough allowances for tied endings, a field in a slab, charge in r²SCAN's bands or a semimetal's gap on the k-mesh. They aren't statistical, and leave out the method's own error."}, "search": ["the learned potential PET-MAD, with D3's dispersion, relaxed 32 placings, and has a work of separation of 0.85 J/m² for this one", "Ba₃In₂O₆ ends, before relaxing and in one cell of its face, in O, Ba at 0.3 Å, In at 2.1 Å, O₂ at 2.5 Å", "CrN ends, before relaxing and in one cell of its face, in Cr₂N₂, Cr₂N₂ at 2.1 Å", "the potential has no spin, and was given Al in place of Cr", "in the search, magnetic CrN kept its bulk's structure throughout"], "other_endings": [], "bonding": "shortest distance across 2.01 Å (Cr–O, the film's atom first); contacts within 1.17 times their covalent radii and 0.7 Å of both atoms' shortest: Cr–O 5.7 per nm² at 2.01 Å, Cr–Ba 5.7 per nm² at 2.93 Å, N–Ba 5.7 per nm² at 3.14 Å", "magnetism": ["bulk CrN is antiferromagnetic, with 2.8 µB on Cr, which came lowest from 3 collinear starts in VASP's r²SCAN before it was relaxed, by 23 meV for each magnetic atom; longer and non-collinear orders weren't tried, and the real crystal's may differ", "in our DFT code's spheres, which differ from VASP's, its magnetic atoms nearest the interface have 2.1 to 2.4 µB on Cr, against 2.3 µB on Cr at the bare face; inside the slab they have 2.4 µB on Cr", "CrN's cells are counted as magnetic ones, and its slab's moments needn't cancel", "with spins started as in the bulk, the joined cell has 0.0 µB, and its parts 0.0"], "moments_of_the_structures_atoms_bohr_magnetons": [0.0, -0.0, -0.0, 0.0, 0.0, -0.0, -0.0, 0.0, 0.0, -0.0, 0.0, 0.0, -0.0, 0.0, -0.0, -0.0, 0.0, -0.0, 0.0, 0.0, -0.0, -0.0, -0.0, 0.0, -0.0, 0.0, -0.0, 0.0, -0.0, -0.0, 0.0, -0.0, -0.02, 0.0, -0.0, -0.0, -0.0, -0.0, 0.0, 0.0, -0.0, -0.0, 0.0, -0.0, 0.0, 0.0, -0.0, -0.0, 0.0, -0.0, -0.0, -0.0, -0.0, 0.0, 0.0, 0.0, -0.0, 0.0, -0.0, 0.0, -0.0, 0.0, 0.0, -0.0, 0.0, 0.02, 2.41, 0.0, -2.41, -0.0, 2.34, 0.04, -2.34, -0.04, 2.36, -0.0, -2.36, 0.0, 2.35, -0.0, -2.35, 0.0, 2.36, 0.0, -2.36, -0.0, 2.36, 0.0, -2.36, -0.0, 2.36, -0.0, -2.36, 0.0, 2.36, -0.0, -2.36, 0.0, 2.37, -0.0, -2.34, 0.0, 2.31, -0.04, -2.31, 0.01, 2.36, -0.01, -2.07, 0.01, 2.41, 0.0, -2.41, -0.0, 2.34, 0.04, -2.34, -0.04, 2.36, -0.0, -2.36, 0.0, 2.35, -0.0, -2.35, 0.0, 2.36, 0.0, -2.36, -0.0, 2.36, 0.0, -2.36, -0.0, 2.36, -0.0, -2.36, 0.0, 2.36, -0.0, -2.36, 0.0, 2.34, -0.0, -2.37, 0.0, 2.31, -0.01, -2.31, 0.04, 2.07, -0.01, -2.36, 0.01], "structure": {"cell_A": [[4.193, 4.193, 0.0], [-4.193, 4.193, 0.0], [0.0, 0.0, 67.2]], "symbols": "O Ba In O O Ba O O In Ba O O Ba In O O Ba O O In Ba O O Ba In O O Ba O O In Ba O O Ba In O O Ba O O In Ba O O Ba In O O Ba O O In Ba O O Ba In O O Ba O O In Ba O Cr N Cr N Cr N Cr N Cr N Cr N Cr N Cr N Cr N Cr N Cr N Cr N Cr N Cr N Cr N Cr N Cr N Cr N Cr N Cr N Cr N Cr N Cr N Cr N Cr N Cr N Cr N Cr N Cr N Cr N Cr N Cr N Cr N Cr N Cr N Cr N Cr N Cr N Cr N Cr N Cr N Cr N Cr N Cr N", "substrate_atoms": 66, "positions_from_the_learned_potential_A": [[2.09, 2.1, 7.14], [0.0, 8.38, 7.46], [2.1, 2.1, 9.2], [-2.1, 4.19, 9.6], [-0.0, 2.1, 9.6], [-0.0, 8.38, 11.41], [-2.1, 4.19, 13.22], [0.0, 2.1, 13.22], [2.1, 2.1, 13.62], [0.0, 0.0, 15.36], [2.1, 2.1, 15.7], [0.0, 0.0, 17.91], [2.1, 2.1, 18.25], [4.19, 4.19, 19.99], [0.0, 2.1, 20.39], [-2.1, 4.19, 20.39], [2.1, 2.1, 22.19], [0.0, 2.1, 24.0], [-2.1, 4.19, 24.0], [0.0, 0.0, 24.39], [2.1, 2.1, 26.14], [4.19, 4.19, 26.47], [2.1, 2.1, 28.68], [0.0, 0.0, 29.02], [2.1, 2.1, 30.76], [-2.1, 4.19, 31.16], [0.0, 2.1, 31.16], [0.0, 0.0, 32.93], [-2.09, 4.2, 34.84], [0.0, 2.1, 34.76], [2.08, 2.1, 35.23], [4.03, 4.2, 36.78], [-1.73, 6.3, 37.28], [-2.1, 2.1, 7.14], [0.0, 4.19, 7.46], [-2.1, 2.1, 9.2], [2.1, 4.19, 9.6], [-0.0, 6.29, 9.6], [-0.0, 4.19, 11.41], [2.1, 4.19, 13.22], [0.0, 6.29, 13.22], [-2.1, 2.1, 13.62], [0.0, 4.19, 15.36], [2.1, 6.29, 15.7], [0.0, 4.19, 17.91], [2.1, 6.29, 18.25], [-0.0, 4.19, 19.99], [0.0, 6.29, 20.39], [2.1, 4.19, 20.39], [2.1, 6.29, 22.19], [0.0, 6.29, 24.0], [2.1, 4.19, 24.0], [0.0, 4.19, 24.39], [2.1, 6.29, 26.14], [-0.0, 4.19, 26.47], [-2.1, 2.1, 28.68], [0.0, 4.19, 29.02], [2.1, 6.29, 30.76], [2.1, 4.19, 31.16], [0.0, 6.29, 31.16], [0.0, 4.2, 32.93], [2.1, 4.2, 34.84], [0.0, 6.29, 34.76], [2.08, 6.29, 35.23], [-0.17, 4.2, 36.78], [-1.73, 2.11, 37.28], [1.87, 2.86, 60.06], [-0.22, 7.06, 60.06], [-0.22, 4.96, 60.06], [1.87, 4.96, 60.06], [-0.15, 6.98, 58.01], [-0.15, 4.88, 58.01], [1.95, 4.88, 58.01], [1.95, 2.79, 58.01], [-0.07, 4.81, 55.96], [2.02, 4.81, 55.96], [2.02, 2.71, 55.96], [-0.07, 6.9, 55.96], [2.1, 4.73, 53.91], [2.1, 2.64, 53.91], [0.0, 6.83, 53.91], [0.0, 4.73, 53.91], [2.18, 2.56, 51.87], [0.08, 6.75, 51.87], [0.08, 4.66, 51.87], [2.18, 4.66, 51.87], [0.16, 6.68, 49.82], [0.16, 4.58, 49.82], [2.25, 4.58, 49.82], [2.25, 2.48, 49.82], [0.23, 4.5, 47.77], [2.33, 4.5, 47.77], [2.33, 2.41, 47.77], [0.23, 6.6, 47.77], [2.4, 4.43, 45.72], [-1.79, 6.52, 45.72], [0.31, 6.52, 45.72], [0.31, 4.43, 45.72], [-1.71, 6.45, 43.67], [0.38, 6.45, 43.67], [0.38, 4.35, 43.67], [2.48, 4.35, 43.67], [0.46, 6.37, 41.63], [0.46, 4.28, 41.63], [2.56, 4.28, 41.63], [-1.64, 6.37, 41.63], [-1.56, 2.1, 39.58], [2.63, 4.2, 39.58], [-3.66, 4.2, 39.58], [0.54, 6.3, 39.58], [-0.22, 0.77, 60.06], [-2.32, 4.96, 60.06], [-2.32, 2.86, 60.06], [-0.22, 2.86, 60.06], [-2.24, 4.88, 58.01], [-2.24, 2.79, 58.01], [-0.15, 2.79, 58.01], [-0.15, 0.69, 58.01], [-2.17, 2.71, 55.96], [-0.07, 2.71, 55.96], [-0.07, 0.62, 55.96], [-2.17, 4.81, 55.96], [0.0, 2.64, 53.91], [0.0, 0.54, 53.91], [-2.09, 4.73, 53.91], [-2.09, 2.64, 53.91], [0.08, 0.46, 51.87], [-2.02, 4.66, 51.87], [-2.02, 2.56, 51.87], [0.08, 2.56, 51.87], [-1.94, 4.58, 49.82], [-1.94, 2.48, 49.82], [0.16, 2.48, 49.82], [0.16, 0.39, 49.82], [-1.86, 2.41, 47.77], [0.23, 2.41, 47.77], [0.23, 0.31, 47.77], [-1.86, 4.5, 47.77], [0.31, 2.33, 45.72], [-3.88, 4.43, 45.72], [-1.79, 4.43, 45.72], [-1.79, 2.33, 45.72], [-3.81, 4.35, 43.67], [-1.71, 4.35, 43.67], [-1.71, 2.26, 43.67], [0.38, 2.26, 43.67], [-1.64, 4.28, 41.63], [-1.64, 2.18, 41.63], [0.46, 2.18, 41.63], [-3.73, 4.28, 41.63], [0.54, 4.2, 39.58], [0.54, 2.1, 39.58], [-1.56, 6.3, 39.58], [-1.56, 4.2, 39.58]], "relaxed_positions_A": [[2.09, 2.1, 7.14], [0.0, 8.38, 7.46], [2.1, 2.1, 9.2], [-2.1, 4.19, 9.6], [-0.0, 2.1, 9.6], [-0.0, 8.38, 11.41], [-2.1, 4.19, 13.22], [0.0, 2.1, 13.22], [2.1, 2.1, 13.62], [0.0, 0.0, 15.36], [2.1, 2.1, 15.7], [0.0, 0.0, 17.91], [2.1, 2.1, 18.25], [4.19, 4.19, 19.99], [0.0, 2.1, 20.39], [-2.1, 4.19, 20.39], [2.1, 2.1, 22.19], [0.0, 2.1, 24.0], [-2.1, 4.19, 24.0], [0.0, 0.0, 24.39], [2.1, 2.1, 26.14], [4.19, 4.19, 26.47], [2.1, 2.1, 28.68], [0.0, 0.0, 29.02], [2.1, 2.1, 30.76], [-2.1, 4.19, 31.16], [0.0, 2.1, 31.16], [0.02, 0.0, 32.91], [-2.06, 4.2, 34.82], [0.05, 2.1, 34.77], [2.13, 2.11, 35.12], [4.14, 4.2, 36.77], [-1.8, 6.31, 37.21], [-2.1, 2.1, 7.14], [0.0, 4.19, 7.46], [-2.1, 2.1, 9.2], [2.1, 4.19, 9.6], [-0.0, 6.29, 9.6], [-0.0, 4.19, 11.41], [2.1, 4.19, 13.22], [0.0, 6.29, 13.22], [-2.1, 2.1, 13.62], [0.0, 4.19, 15.36], [2.1, 6.29, 15.7], [0.0, 4.19, 17.91], [2.1, 6.29, 18.25], [0.0, 4.19, 19.99], [0.0, 6.29, 20.39], [2.1, 4.19, 20.39], [2.1, 6.29, 22.19], [0.0, 6.29, 24.0], [2.1, 4.19, 24.0], [0.0, 4.19, 24.39], [2.1, 6.29, 26.14], [0.0, 4.19, 26.47], [-2.1, 2.1, 28.68], [0.0, 4.19, 29.02], [2.1, 6.29, 30.76], [2.1, 4.19, 31.16], [0.0, 6.29, 31.16], [0.02, 4.2, 32.91], [2.14, 4.2, 34.82], [0.05, 6.3, 34.77], [2.13, 6.3, 35.12], [-0.05, 4.2, 36.77], [-1.8, 2.11, 37.21], [1.75, 2.83, 59.96], [-0.35, 7.02, 59.96], [-0.35, 4.93, 59.96], [1.75, 4.93, 59.96], [-0.27, 6.95, 57.91], [-0.27, 4.85, 57.91], [1.82, 4.85, 57.91], [1.82, 2.75, 57.91], [-0.2, 4.77, 55.86], [1.9, 4.77, 55.86], [1.9, 2.68, 55.86], [-0.2, 6.87, 55.86], [1.97, 4.7, 53.81], [1.97, 2.6, 53.81], [-0.12, 6.8, 53.81], [-0.12, 4.7, 53.81], [2.05, 2.53, 51.76], [-0.05, 6.72, 51.76], [-0.05, 4.62, 51.76], [2.05, 4.62, 51.76], [0.03, 6.64, 49.72], [0.03, 4.55, 49.72], [2.13, 4.55, 49.72], [2.13, 2.45, 49.72], [0.1, 4.47, 47.67], [2.2, 4.47, 47.67], [2.2, 2.37, 47.67], [0.1, 6.57, 47.67], [2.28, 4.39, 45.62], [-1.92, 6.49, 45.62], [0.18, 6.49, 45.62], [0.18, 4.39, 45.62], [-1.86, 6.42, 43.53], [0.24, 6.42, 43.56], [0.25, 4.32, 43.59], [2.34, 4.33, 43.56], [0.31, 6.34, 41.48], [0.28, 4.28, 41.52], [2.43, 4.24, 41.48], [-1.79, 6.35, 41.46], [-1.75, 2.09, 39.22], [2.46, 4.21, 39.43], [-3.74, 4.14, 39.65], [0.35, 6.3, 39.43], [-0.35, 0.73, 59.96], [-2.45, 4.93, 59.96], [-2.45, 2.83, 59.96], [-0.35, 2.83, 59.96], [-2.37, 4.85, 57.91], [-2.37, 2.75, 57.91], [-0.27, 2.75, 57.91], [-0.27, 0.66, 57.91], [-2.3, 2.68, 55.86], [-0.2, 2.68, 55.86], [-0.2, 0.58, 55.86], [-2.3, 4.77, 55.86], [-0.12, 2.6, 53.81], [-0.12, 0.51, 53.81], [-2.22, 4.7, 53.81], [-2.22, 2.6, 53.81], [-0.05, 0.43, 51.76], [-2.14, 4.62, 51.76], [-2.14, 2.53, 51.76], [-0.05, 2.53, 51.76], [-2.07, 4.55, 49.72], [-2.07, 2.45, 49.72], [0.03, 2.45, 49.72], [0.03, 0.35, 49.72], [-1.99, 2.37, 47.67], [0.1, 2.37, 47.67], [0.1, 0.28, 47.67], [-1.99, 4.47, 47.67], [0.18, 2.3, 45.62], [-4.01, 4.39, 45.62], [-1.92, 4.39, 45.62], [-1.92, 2.3, 45.62], [-3.94, 4.32, 43.59], [-1.85, 4.33, 43.56], [-1.86, 2.23, 43.53], [0.24, 2.23, 43.56], [-1.77, 4.24, 41.48], [-1.79, 2.16, 41.46], [0.31, 2.14, 41.48], [-3.91, 4.28, 41.52], [0.45, 4.14, 39.65], [0.35, 2.11, 39.43], [-1.75, 6.29, 39.22], [-1.73, 4.21, 39.43]], "largest_force_eV_per_A": 0.073}, "notes_on_the_results": {"warnings": ["In r²SCAN's narrower gaps the two crystals' bands overlap, so charge that passes between them may make the offsets too small."]}, "run_times": ["structure search with the learned potential PET-MAD and D3 (154 atoms): 291 s on 16 vCPUs (Intel Xeon).", "r²SCAN+rVV10 potentials and edges of a bulk crystal in our DFT code, 2 runs (4 to 11 atoms): 5 to 12 s each on 16 vCPUs (AMD EPYC).", "HSE06 band edges of a bulk crystal in our DFT code, 2 runs (4 to 11 atoms): 8 to 26 s each on 16 vCPUs (AMD EPYC, Intel Xeon).", "r²SCAN+rVV10 relaxation of a slab in our DFT code (154 atoms): 2,137 s on 60 vCPUs (AMD EPYC).", "r²SCAN+rVV10 single point of a slab in our DFT code (154 atoms): 297 s on 60 vCPUs (AMD EPYC).", "r²SCAN+rVV10 relaxation of a slab in our DFT code, 2 runs (66 to 88 atoms): 117 to 681 s each on 16 vCPUs (AMD EPYC).", "r²SCAN+rVV10 single point of a slab in our DFT code, 2 runs (66 to 88 atoms): 37 to 105 s each on 16 vCPUs (AMD EPYC, Intel Xeon)."]}